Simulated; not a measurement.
{"film": "amorphous InGaZnO₄ of low density (5.24 g/cm³)", "defect": "an oxygen vacancy", "series": "Oxygen vacancies in amorphous InGaZnO₄ of low density (5.24 g/cm³), from site to site", "method": "Plane-wave PAW DFT in our DFT code, at the one k-point (¼, ¼, ¼) and at the film's own fixed lattice. r²SCAN found the structures, with the middle of a smooth cutoff at 330 eV in the searches and then at 540 eV. HSE06, DD-PBE0 and HISS are single points at those structures, at 510 eV. DD-PBE0 has 1/ε∞ = 0.307 of exact exchange, by the film's calculated ε∞, and HISS is a double range-separated hybrid. An even number of electrons was relaxed without spin, and then tested for a lower magnetic state in r²SCAN, but in the hybrids only at saddles with a narrow gap. \"HSE06, relaxed\" is no single point, but has each structure converged again in HSE06. At each charge DFT relaxed starting structures about the site, and for a full shell that stayed there a learned potential proposed more. The lowest form at the site was taken, which needn't be the lowest in the cell. Where hops were searched, it then settled, step by step, into any lower minimum that it reaches with its electrons kept, either over less than 0.2 eV or, if that minimum is no hop away, by a way no higher than its lowest hop. Values are for the settled form unless they say otherwise. A vacancy lies at that O site of the perfect film which is left over when all O are matched to those by the least movement, so it can move while trapped electrons stay on some of the same metals. An ionised one often settles at another site, and its main level then includes that move. Annealing, which wasn't done, would let an ionised one find lower sites and the glass close up further about it, and so raise its levels. A hop moves an O or H by over 1.5 Å to another site, or changes what an H is bonded to. It keeps any trapped electrons at every minimum and saddle on its way, and in r²SCAN has a barrier back of at least 0.15 eV. Its barrier is r²SCAN's highest saddle over the start, with no zero-point energy or correction for images. Where it has several, those within 0.1 eV of that one were tested too, and some lower ones, as where its prefactor is large. Its rate adds the waiting time over any of them that lengthens the wait by a quarter or more in some method. An untested one may still be the slowest. A rate is along that one way, and counts no time in any minimum but the start. A hop's end may fall further. A single hop may be undone, so these aren't the activation energies of diffusion. Climbing-image nudged elastic bands (NEBs) ran towards the likeliest neighbouring minima. A saddle was sought at each hump, and any that converged was relaxed down both sides, until saddles, or NEBs with no hump, joined the two ends, or a few rounds had run. The lowest hops found are given, with each sort of end in turn. Rates are from harmonic transition-state theory with quantum modes and no thermal expansion, times Skodje and Truhlar's tunnelling factor for a parabolic barrier. A prefactor is one saddle's rate divided by exp(−barrier/kT), so it includes the zero-point energy, which the barrier leaves out. Every method's rate has r²SCAN's prefactor, in which any other mode within 15 cm⁻¹ of zero counts as 15. The modes are the whole cell's, at the lower cutoff. Structures and charges are r²SCAN's. In, Ga and Zn count as bonded to O within 2.65, 2.35 and 2.5 Å, and to H within 2.45, 2.2 and 2.25. A bond to O is broken or made if it passes that by 0.15 Å on both sides. Coordinates are in Å from the O, the vacant site, the H or the middle of two H.", "film's_making": "The film is modelled by 8 cubic, periodic and stoichiometric cells of 168 atoms, with no surface and no hydrogen of their own. A learned potential cooled each from a melt, at 10 K/ps from 1,900 to 700 K, in a swollen box that it then released, which left it less dense, with wider voids. r²SCAN relaxed the cells to zero pressure, though a cube keeps a shear stress of about 1 GPa, and aged them: it put a vacancy (neutral, and +2) or a proton at each O, or a hydride beside each metal atom, relaxed, undid that and relaxed again, and kept any form that was over 0.04 eV lower with no O–O or metal–metal bond. A wider search can still find lower ones. A sputtered or ALD film isn't made so, and its structure may differ.", "known_errors": "At 34 sites r²SCAN's search was repeated with twice the effort and another seed. Of their 50 lowest barriers, 37 stayed within 0.05 eV. The rest moved by a median of 24%, and three several-fold, mostly as the defect began in another form. At the full cutoff and with opposite finite differences, 12 hops' r²SCAN prefactors moved by 0.08 of a decade (root mean square; 20%), but the harmonic approximation itself wasn't tested. Converged again in cells eight times as large, in r²SCAN at the lower cutoff, 61 barriers moved by 0.10 eV (root mean square; 12% of their mean), and most where the defect rearranges the film widely. Nine more had saddles whose filled level lay over r²SCAN's conduction edge or within 0.3 eV of it, and at least four of those ionised. Even with their electrons kept at the defect, the nine fell by 25% on average (17% in HSE06 at those structures), and two by over 75%. At the same structures, 31 r²SCAN barriers differed in VASP by 0.05 eV (root mean square; 6%). Against the RPA at the same structures, 36 barriers of defects with H were on average 12% lower in r²SCAN, and 7 to 8% in HSE06 and DD-PBE0, while HISS's scattered by 12%. For 24 of bare vacancies, the root mean square difference was 5% in HSE06 and DD-PBE0, 10% in r²SCAN and 14% in HISS. ", "lab_check": "We found no measured barrier or rate that is known to be this defect's, so these values are unchecked. Models of films' anneals and transistors' drift that were built on like calculations have missed their tests against measurements.", "cell": {"atoms": "In24 Ga24 Zn24 O96", "side_Å": 13.49, "film's_density_g/cm³": 5.24}, "site": "cell 6, site 159 (In2Ga), an O that was chosen at random, apart from its cell's others", "charges": [{"charge": "+2", "start": {"vacant_O_site_in_the_perfect_film": {"its_metals_(and_how_many_O_each_has)": "Ga at 1.82 Å (4 O), In at 2.15 Å (6 O), In at 2.19 Å (5 O)", "Bader_charge_e": -1.3, "electron's_potential_energy_over_the_mean_at_O_eV": 0.5}}, "search": "10 relaxations at neighbouring places, 20 NEBs and 16 saddles", "hops": [{"hop": "the vacancy moves", "saddles_on_the_way": 1, "film's_change": {"furthest_move": "O by 1.64 Å", "move_over_0.5_Å": "2 O", "bonds_broken": "2 In–O", "bonds_made": "2 In–O and 1 Ga–O"}, "saddle": {"its_unstable_mode_moves_most": "O", "moving_O's_metals": "Ga at 1.90 Å (4 O), In at 2.09 Å (5 O), In at 2.20 Å (5 O)", "atoms_within_3.5_Å_of_the_moving_O_xyz": "O 0.00 0.00 0.00; Ga -0.46 -1.78 -0.47; In 0.77 1.60 1.11; In -0.18 0.78 -2.04; O -0.98 -1.24 -2.12; O 0.81 2.49 -0.88; O -1.95 -1.87 0.73; Ga -2.82 -0.31 0.53; O 0.58 -3.20 -0.03; O -0.15 1.33 2.98; O 1.80 0.85 -2.77; In 3.35 -0.50 0.48; O 2.81 1.30 1.54", "imaginary_wavenumber_cm⁻¹": 99}, "end": {"metals_about_the_emptied_site": "In2Ga"}, "end_over_the_start_eV": {"r²SCAN": -0.08, "HSE06": -0.19, "DD-PBE0": -0.13, "HISS": -0.06, "HSE06, relaxed": -0.19}, "barrier_eV": {"r²SCAN": 0.27, "HSE06": 0.21, "DD-PBE0": 0.25, "HISS": 0.31, "HSE06, relaxed": 0.21}, "barrier's_range_across_methods": {"eV": 0.1, "percent_of_their_mean": 42}, "zero-point_change_eV": -0.02, "rates": {"100 °C": {"prefactor_THz": 4.8, "log10_of_the_rate_per_second": {"r²SCAN": 9.1, "HSE06": 9.9, "DD-PBE0": 9.3, "HISS": 8.5, "HSE06, relaxed": 9.8}, "range_in_decades": 1.4}, "250 °C": {"prefactor_THz": 4.3, "log10_of_the_rate_per_second": {"r²SCAN": 10.1, "HSE06": 10.7, "DD-PBE0": 10.2, "HISS": 9.6, "HSE06, relaxed": 10.6}, "range_in_decades": 1.0}, "400 °C": {"prefactor_THz": 4.1, "log10_of_the_rate_per_second": {"r²SCAN": 10.6, "HSE06": 11.1, "DD-PBE0": 10.7, "HISS": 10.3, "HSE06, relaxed": 11.0}, "range_in_decades": 0.8}}}, {"hop": "the vacancy moves", "saddles_on_the_way": 1, "at_the_highest": "a rearrangement on the way", "film's_change": {"furthest_move": "O by 1.51 Å", "move_over_0.5_Å": "1 O, 3 In and 1 Ga", "bonds_broken": "4 In–O", "bonds_made": "2 In–O and 1 Ga–O"}, "saddle": {"its_unstable_mode_moves_most": "O", "moving_O's_metals": "In at 2.08 Å (5 O), In at 2.24 Å (6 O), In at 2.28 Å (5 O)", "atoms_within_3.5_Å_of_the_moving_O_xyz": "O 0.00 0.00 0.00; In 1.76 0.11 -1.10; In -1.18 -0.40 1.86; In 0.27 2.08 0.90; Ga -1.65 -1.38 -1.39; O -2.43 -1.17 0.18; O 1.53 2.28 -0.67; O -1.55 1.66 1.72; O -0.66 -2.88 -1.24; O 1.98 -1.76 -2.00; O -0.44 -2.43 2.40; O 0.14 -0.08 3.46", "imaginary_wavenumber_cm⁻¹": 116}, "end": {"metals_about_the_emptied_site": "In4"}, "end_over_the_start_eV": {"r²SCAN": 0.03, "HSE06": -0.01, "DD-PBE0": 0.05, "HISS": 0.13, "HSE06, relaxed": -0.02}, "barrier_eV": {"r²SCAN": 0.36, "HSE06": 0.29, "DD-PBE0": 0.3, "HISS": 0.31, "HSE06, relaxed": 0.31}, "barrier's_range_across_methods": {"eV": 0.07, "percent_of_their_mean": 22}, "zero-point_change_eV": 0.0, "rates": {"100 °C": {"prefactor_THz": 1.4, "log10_of_the_rate_per_second": {"r²SCAN": 7.3, "HSE06": 8.2, "DD-PBE0": 8.0, "HISS": 7.9, "HSE06, relaxed": 8.0}, "range_in_decades": 0.9}, "250 °C": {"prefactor_THz": 1.4, "log10_of_the_rate_per_second": {"r²SCAN": 8.7, "HSE06": 9.3, "DD-PBE0": 9.2, "HISS": 9.1, "HSE06, relaxed": 9.2}, "range_in_decades": 0.7}, "400 °C": {"prefactor_THz": 1.4, "log10_of_the_rate_per_second": {"r²SCAN": 9.4, "HSE06": 10.0, "DD-PBE0": 9.9, "HISS": 9.8, "HSE06, relaxed": 9.8}, "range_in_decades": 0.5}}}, {"hop": "the vacancy moves", "saddles_on_the_way": 1, "film's_change": {"furthest_move": "O by 2.26 Å", "move_over_0.5_Å": "3 O, 1 Ga, 1 In and 1 Zn", "bonds_broken": "2 In–O, 1 Ga–O and 1 Zn–O", "bonds_made": "2 In–O and 1 Ga–O"}, "saddle": {"its_unstable_mode_moves_most": "O", "moving_O's_metals": "In at 2.10 Å (4 O), In at 2.11 Å (5 O), In at 2.43 Å (5 O)", "atoms_within_3.5_Å_of_the_moving_O_xyz": "O 0.00 0.00 0.00; In 0.28 -1.03 -1.80; In 1.41 -0.55 1.48; In 0.70 2.33 -0.09; Ga -1.88 -1.80 0.76; O 1.22 1.67 1.88; O 1.74 -2.35 0.45; O -0.86 0.15 -3.00; O -1.26 2.97 -0.49; O -2.73 -1.77 -0.80; O 2.26 -0.86 -2.36; O 0.46 -0.73 3.33; O -0.29 -3.02 -1.67", "imaginary_wavenumber_cm⁻¹": 157}, "end": {"metals_about_the_emptied_site": "In3Ga"}, "end_over_the_start_eV": {"r²SCAN": -0.57, "HSE06": -0.65, "DD-PBE0": -0.63, "HISS": -0.63, "HSE06, relaxed": -0.62}, "barrier_eV": {"r²SCAN": 0.44, "HSE06": 0.37, "DD-PBE0": 0.38, "HISS": 0.37, "HSE06, relaxed": 0.39}, "barrier's_range_across_methods": {"eV": 0.07, "percent_of_their_mean": 18}, "zero-point_change_eV": -0.01, "rates": {"100 °C": {"prefactor_THz": 6.4, "log10_of_the_rate_per_second": {"r²SCAN": 6.9, "HSE06": 7.9, "DD-PBE0": 7.7, "HISS": 7.8, "HSE06, relaxed": 7.6}, "range_in_decades": 0.9}, "250 °C": {"prefactor_THz": 6.5, "log10_of_the_rate_per_second": {"r²SCAN": 8.6, "HSE06": 9.3, "DD-PBE0": 9.2, "HISS": 9.2, "HSE06, relaxed": 9.1}, "range_in_decades": 0.7}, "400 °C": {"prefactor_THz": 6.6, "log10_of_the_rate_per_second": {"r²SCAN": 9.6, "HSE06": 10.1, "DD-PBE0": 10.0, "HISS": 10.0, "HSE06, relaxed": 9.9}, "range_in_decades": 0.5}}}]}, {"charge": "0", "start": {"vacant_O_site_in_the_perfect_film": {"its_metals_(and_how_many_O_each_has)": "Ga at 1.82 Å (4 O), In at 2.15 Å (6 O), In at 2.19 Å (5 O)", "Bader_charge_e": -1.3, "electron's_potential_energy_over_the_mean_at_O_eV": 0.5}, "trapped_electrons": {"of_the_highest_filled_level": "Ga with 3 O has 26% (and gains 0.74 e), Zn with 3 O has 23% (and gains 0.39 e)", "closest_of_those_metals": "Ga–Zn at 2.45 Å, against 4.72 in the perfect film"}}, "search": "11 relaxations at neighbouring places, 12 NEBs and 10 saddles", "ionising": "It can give electrons to the conduction band. In r²SCAN the lowest such way found has its top 0.74 eV over the start. That is only an upper bound, and has no rate, since the band lies well over its true edge at this k-point. That way is lower than any hop that was found at this charge, so in r²SCAN it would probably ionise first.", "hops": [{"hop": "the vacancy moves", "saddles_on_the_way": 1, "film's_change": {"furthest_move": "O by 1.93 Å", "move_over_0.5_Å": "4 O, 1 Ga, 1 Zn and 1 In", "bonds_broken": "1 In–O, 1 Ga–O and 1 Zn–O", "bonds_made": "2 In–O"}, "saddle": {"its_unstable_mode_moves_most": "O", "moving_O's_metals": "Ga at 1.86 Å (3 O), In at 2.11 Å (6 O)", "atoms_within_3.5_Å_of_the_moving_O_xyz": "O 0.00 0.00 0.00; Ga -0.58 -1.46 -0.99; In 0.60 -0.01 2.02; Ga -2.00 -0.91 0.92; O 2.69 0.25 1.21; O -2.73 0.79 0.93; O 0.39 2.08 2.12; O 0.86 -2.71 -1.00; O -1.27 -0.78 2.72; O -0.87 -1.13 -2.79", "imaginary_wavenumber_cm⁻¹": 127}, "end": {"trapped_electrons": {"of_the_highest_filled_level": "Ga with 3 O has 19% (and gains 0.71 e), Ga with 3 O has 15% (and gains 0.55 e)", "closest_of_those_metals": "Ga–Ga at 2.49 Å, against 3.44 in the perfect film"}, "metals_about_the_emptied_site": "InGa2"}, "end_over_the_start_eV": {"r²SCAN": 0.59, "HSE06": 0.62, "DD-PBE0": 0.64, "HISS": 0.67, "HSE06, relaxed": 0.64}, "barrier_eV": {"r²SCAN": 1.23, "HSE06": 1.27, "DD-PBE0": 1.3, "HISS": 1.33, "HSE06, relaxed": 1.27}, "barrier's_range_across_methods": {"eV": 0.1, "percent_of_their_mean": 8}, "zero-point_change_eV": -0.01, "rates": {"100 °C": {"prefactor_THz": 12.0, "log10_of_the_rate_per_second": {"r²SCAN": -3.5, "HSE06": -4.0, "DD-PBE0": -4.4, "HISS": -4.9, "HSE06, relaxed": -4.1}, "range_in_decades": 1.4}, "250 °C": {"prefactor_THz": 13.0, "log10_of_the_rate_per_second": {"r²SCAN": 1.3, "HSE06": 0.9, "DD-PBE0": 0.6, "HISS": 0.3, "HSE06, relaxed": 0.8}, "range_in_decades": 1.0}, "400 °C": {"prefactor_THz": 13.0, "log10_of_the_rate_per_second": {"r²SCAN": 3.9, "HSE06": 3.6, "DD-PBE0": 3.4, "HISS": 3.1, "HSE06, relaxed": 3.6}, "range_in_decades": 0.8}}}]}], "note_on_the_runs": "A run of rough relaxations has up to four, with the time of all and the steps of the longest.", "run_times": ["rough r²SCAN relaxations of a search, in our DFT code, 6 runs (167 atoms): 266 to 403 s each on 8 vCPUs (AMD EPYC).", "rough r²SCAN bands, with their saddles and descents, in our DFT code, 32 runs (167 atoms): 100 to 2,213 s each on 8 vCPUs (AMD EPYC, Intel Xeon).", "r²SCAN saddle search and single point, in our DFT code, 5 runs (167 atoms): 393 to 933 s each on 8 vCPUs (AMD EPYC).", "single points in HSE06, DD-PBE0, HISS, with the search for lower states, in our DFT code, 8 runs (167 atoms): 39 to 98 s each on one H200.", "HSE06 saddle search and single point, in our DFT code, 4 runs (167 atoms): 34 to 48 s each on one H200.", "r²SCAN relaxation and single point, in our DFT code, 4 runs (167 atoms): 285 to 395 s each on 8 vCPUs (AMD EPYC).", "HSE06 relaxation and single point, in our DFT code, 4 runs (167 atoms): 28 to 44 s each on one H200.", "the whole cell's rough r²SCAN force constants, by finite differences, in our DFT code, 6 runs (167 atoms): 189 to 242 s each on one H200."]}